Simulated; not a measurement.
{"material": "Pm-3m RuAl(110) on Pm-3m CsCl(110)", "family": "metals on semiconductors and insulators", "design": {"substrate": "CsCl", "film": "RuAl", "fit": 1}, "method": "One abrupt interface between two stoichiometric slabs in vacuum, at 0 K, with the film strained to the substrate. Indices are on the axes of each space group's standard setting. Each crystal was relaxed beforehand in r²SCAN+rVV10 in VASP. The learned potential PET-MAD ranked its faces and endings, and with D3 chose the arrangement, and but for magnetic metals and some other magnets set the film's thinning and inner displacements and each slab's far face, which DFT holds as they are. r²SCAN+rVV10 in our DFT code (PAW, 480 eV, dipole correction) relaxed up to 6 Å on each side of the interface, and the same atoms of each slab alone, for up to three pairs of endings. The values are those of the pair with the highest work of separation less the cost of its two cuts, which is the potential's less what the bare slabs gain in DFT. Band edges are those of the unstrained bulk crystals in HSE06, plus any spin–orbit shift from r²SCAN in VASP, lined up by the atoms' potentials in each slab's middle, and followed to the interface along any field there.", "check_against_measurements": {"summary": "The barriers were compared with published measurements on 249 pairs, whatever face was measured and with a pair's two barriers related by its measured gap, and were 0.45 eV off for electrons and 0.53 for holes (root mean square), with the largest misses on wide gaps. Their differences between two substrates under one metal beat predicting none, though for electrons only narrowly without the gaps of over 5 eV, but those between two metals on one substrate didn't: they were 0.44 eV off against 0.38, though 70% of those measured at 0.2 eV or more had the right sign. The works were compared with those of 62 pairs, mostly from liquid drops on ceramics or glass and then raised by 28% (the median by which the solid metals' calculated surface energies exceed their liquids' measured surface tensions), and were 0.76 J/m² too high on average, most of all on nitrides, SiC and diamond, and their differences were worse than predicting none (1.04 against 0.54 J/m²). The dipole is unchecked. Where two metals' barriers were calculated to differ by 0.65 eV or more, the measured difference was typically a third of that, so a ranking of metals is the calculation's, and may not hold in real contacts. The 25 electron barriers that were calculated at 0.6 eV or less, with 1.5 eV or more for holes, were 0.5 eV too low on average. About a fifth of the library was added after this comparison: most of its magnets, ordered alloys and semimetals, every crystal of over 24 atoms, and those with Pr, Nd or a noble gas. Eleven electron barriers with those metals, seven of them Cr's, were then 0.77 eV off, or 0.43 without Cr on BN, which was 2.2 eV too low. Three more were stopped unfinished.", "properties": {"electron barrier": {"bar": "missed, with an error in a change of substrate of 0.63 eV, against a bar of 0.40 and 1.31 for predicting no change", "least_change_taken_as_resolved": "0.65 eV"}, "hole barrier": {"bar": "missed, with an error in a change of substrate of 0.80 eV, against a bar of 0.40 and 1.71 for predicting no change", "least_change_taken_as_resolved": "0.8 eV"}}, "failed": {"a barrier's change between two metals on one substrate": "an error of 0.44 eV, against a bar of 0.40 and 0.38 for predicting no change", "work of separation": "an error in a change of 1.04 J/m², against a bar of 0.45 and 0.54 for predicting no change"}}, "known_limit": "Against measurements of liquid metals on crystals with a gap, this method's works of separation did worse than predicting no change. They are those of ideal, clean faces, and can be many times the measured ones, above all on diamond, SiC and nitrides.", "warnings": ["Nothing tests how far the two crystals would react in time, or whether this interface could be grown. Other faces, endings or oxygen contents can give very different values."], "substrate": {"formula": "CsCl", "space_group": "Pm-3m", "lattice_lengths_A": [4.092, 4.092, 4.092], "face": "(110)", "cells_in_the_ending": 1, "outer_planes_before_relaxing": "CsCl, CsCl at 2.9 Å", "on_the_relaxed_bare_face": "each element's outermost atom lies at a depth of 0.0 Å for Cs and 0.0 Å for Cl", "hse06_gap_eV": 6.59, "r2scan_rvv10_gap_without_spin_orbit_coupling_eV": 5.82, "spin_orbit_coupling_included": true, "bare_ionisation_energy_eV": 6.45, "bare_electron_affinity_eV": -0.14}, "film": {"formula": "RuAl", "space_group": "Pm-3m", "lattice_lengths_A": [2.979, 2.979, 2.979], "face": "(110)", "cells_in_the_ending": 1, "outer_planes_before_relaxing": "RuAl, RuAl at 2.1 Å", "on_the_relaxed_bare_face": "each element's outermost atom lies at a depth of 0.0 Å for Ru and 0.0 Å for Al", "note": "The lattice lengths are the unstrained crystal's, and the bare levels the strained film's.", "bare_work_function_eV": 4.86}, "fit": "2 cells of RuAl(110) on 1 of CsCl(110), with [1-10] along [001], in 23.7 Å² and 38 atoms; the film is strained by −2.9% and −2.9% in the plane and +2.1% along its normal", "values": {"electron_barrier_eV": 2.29, "hole_barrier_eV": 4.3, "work_of_separation_J_per_m2": 0.54, "shortest_distance_across_A": 2.63, "interface_dipole_eV": 2.72}, "standard_errors": {}, "definitions": {"electron_barrier_eV": "The substrate's conduction edge less the Fermi level.", "hole_barrier_eV": "The Fermi level less the substrate's valence edge.", "work_of_separation_J_per_m2": "The energy to part the interface into two relaxed slabs, with the film still strained.", "shortest_distance_across_A": "The shortest distance between an atom of the substrate and one of the film.", "interface_dipole_eV": "How far joining raises the film's levels against the substrate's, from where a common vacuum level puts them."}, "search": ["the learned potential PET-MAD, with D3's dispersion, relaxed 32 placings, and has a work of separation of 0.55 J/m² for this one", "CsCl ends, before relaxing and in one cell of its face, in CsCl, CsCl at 2.9 Å", "RuAl ends, before relaxing and in one cell of its face, in RuAl, RuAl at 2.1 Å"], "other_endings": [], "bonding": "shortest distance across 2.63 Å (Ru–Cl, the film's atom first); contacts within 1.17 times their covalent radii and 0.7 Å of both atoms' shortest: Ru–Cl 4.2 per nm² at 2.63 Å, Al–Cs 8.4 per nm² at 3.61–3.62 Å, Ru–Cs 8.4 per nm² at 3.81–3.86 Å", "structure": {"cell_A": [[4.092, 0.0, 0.0], [0.0, 5.788, 0.0], [0.0, 0.0, 44.8]], "symbols": "Cs Cl Cs Cl Cs Cl Cs Cl Cs Cl Cs Cl Cs Cl Ru Al Ru Al Ru Al Ru Al Ru Al Ru Al Ru Al Ru Al Ru Al Ru Al Ru Al Ru Al", "substrate_atoms": 14, "positions_from_the_learned_potential_A": [[0.0, 5.79, 6.85], [2.05, 2.89, 6.87], [0.01, 2.9, 9.74], [2.04, 0.0, 9.72], [0.0, 0.0, 12.65], [2.05, 2.89, 12.65], [0.0, 2.89, 15.54], [2.05, 0.0, 15.54], [0.0, 0.0, 18.44], [2.05, 2.89, 18.44], [0.02, 2.88, 21.37], [2.06, 5.77, 21.3], [0.02, 5.79, 24.1], [2.1, 2.87, 24.5], [0.08, 5.75, 37.95], [2.12, 1.41, 37.92], [2.12, 5.74, 35.8], [0.08, 1.4, 35.82], [0.08, 5.75, 33.68], [2.12, 1.4, 33.67], [2.12, 5.75, 31.53], [0.08, 1.4, 31.55], [0.08, 5.75, 29.42], [2.12, 1.42, 29.38], [2.12, 5.75, 27.3], [0.08, 1.43, 27.37], [0.08, 2.85, 37.95], [2.12, 4.3, 37.92], [2.12, 2.85, 35.8], [0.08, 4.3, 35.82], [0.08, 2.85, 33.68], [2.12, 4.3, 33.67], [2.12, 2.85, 31.53], [0.08, 4.3, 31.55], [0.08, 2.85, 29.42], [2.13, 4.28, 29.37], [2.12, 2.85, 27.03], [0.08, 4.28, 27.36]], "relaxed_positions_A": [[0.0, 5.79, 6.85], [2.05, 2.89, 6.87], [0.01, 2.9, 9.74], [2.04, 0.0, 9.72], [0.0, 0.0, 12.65], [2.05, 2.89, 12.65], [0.0, 2.89, 15.54], [2.05, 0.0, 15.54], [0.0, 0.0, 18.44], [2.05, 2.89, 18.44], [0.02, 2.88, 21.37], [2.06, 5.78, 21.27], [0.02, 5.77, 24.07], [2.09, 2.87, 24.42], [0.07, 5.75, 37.97], [2.12, 1.41, 37.95], [2.12, 5.75, 35.82], [0.08, 1.41, 35.84], [0.08, 5.75, 33.71], [2.12, 1.41, 33.69], [2.12, 5.75, 31.55], [0.08, 1.42, 31.56], [0.08, 5.75, 29.44], [2.12, 1.43, 29.39], [2.12, 5.75, 27.31], [0.07, 1.42, 27.37], [0.07, 2.86, 37.97], [2.12, 4.31, 37.95], [2.12, 2.86, 35.82], [0.08, 4.3, 35.84], [0.08, 2.86, 33.71], [2.12, 4.3, 33.69], [2.12, 2.86, 31.54], [0.08, 4.3, 31.56], [0.07, 2.86, 29.42], [2.12, 4.29, 29.39], [2.12, 2.86, 27.05], [0.07, 4.29, 27.37]], "largest_force_eV_per_A": 0.075}, "run_times": ["structure search with the learned potential PET-MAD and D3 (38 atoms): 65 s on 16 vCPUs (AMD EPYC).", "r²SCAN+rVV10 potentials and edges of a bulk crystal in our DFT code (2 atoms): 5 s on 16 vCPUs (AMD EPYC).", "HSE06 band edges of a bulk crystal in our DFT code (2 atoms): 5 s on 16 vCPUs (AMD EPYC).", "r²SCAN+rVV10 relaxation of a slab in our DFT code, 3 runs (14 to 38 atoms): 17 to 84 s each on 16 vCPUs (AMD EPYC, Intel Xeon).", "r²SCAN+rVV10 single point of a slab in our DFT code, 3 runs (14 to 38 atoms): 18 to 46 s each on 16 vCPUs (AMD EPYC, Intel Xeon)."]}